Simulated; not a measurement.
{"what": "One Xe atom of 25 eV hits Mo(110), with half a layer of O in threefold hollows (2×1), along the normal, as an ion from a plasma would", "aimed_at": "a point 0.1 Å from the highest Mo atom", "series": "Other records change one of the energy, the projectile, the angle, the aim and the surface.", "method": "Born–Oppenheimer dynamics on r²SCAN forces from plane-wave PAW DFT in VASP, at a cutoff of 400 eV, with the PAW files Mo_sv_GW, O_GW_new and Xe_GW, the Γ point, Gaussian smearing of 0.2 eV and no dipole correction. Our script moved the atoms by velocity Verlet, with a varying time step. The slab was relaxed in r²SCAN, to forces of 0.03 eV/Å, and starts at rest, with no thermal or zero-point motion. The Xe arrives as a neutral atom with 25 eV far from the surface, and stands for an ion that has been neutralised on its way in. The atoms at the slab's back are on weak springs, with friction and a mass of at least 16 daltons, so that they take up the shock as a deep solid would. Atoms over 5.4 Å to the side of the first contact have a weaker friction, which takes up what would have spread sideways, unless the projectile has touched them or they're off their sites. Spin-polarised states are tried as atoms come loose, but only for H and for those with two or more unpaired electrons when free, and not always for fast ones, which can be taken out from 1 Å beyond a bond's length. If a trial's state is lower, and the atom or group that gains the moment is loose, that gets the difference back as motion, having been pulled back by too high a state. Otherwise the difference is lost. Whatever comes clear of the slab is taken out of the cell, and its energy is corrected for the rest of its way by calculating it and the slab apart. The run ends 60 fs after the last atom had 1 eV or was on its way out, or at a limit of time or steps. It goes on for up to 510 fs after the hardest collision while a halogen, or a projectile heavier than He, is driven in and most of the energy is potential, since it may then rebound. If a bond has changed, an atom other than H is over 2 Å from its place, or the slab has gained or lost an atom, it's then relaxed with its back held, which is a sudden quench.", "surface": "The slab was cut from the bulk crystal, with 4 atomic layers. The lowest 2 are held at the bulk's places. The pattern of O is borrowed from W(110). For this impact it was repeated sideways, to 1.62 times the area and thickened by 2.2 Å of its crystal. The cell is Mo₁₃₀O₁₃, over 182 Å², and 10.0 Å thick. Here only 26 atoms count as its back, and the rest are free.", "known_errors": "This is one trajectory, and no yield or mean. The first collision changes smoothly with the aim and the energy, but what leaves and what damage stays can change wholly with a shift of a few tenths of an Å, as a real surface's vibrations would bring. The surface is undamaged, where one under a plasma is soon disordered. The electrons stay in their ground state, so an ion's neutralisation energy and any heating of the electrons are left out. Along the part of its path that lies no more than 1 Å outside the slab, Lindhard and Scharff's formula puts the projectile's loss to them at 0.7 eV (3% of its energy), which is only a rough guide for so slow an atom. The usual cells' sizes and frictions were tested with the learned potential NEP89 and a ZBL repulsion, on 780 impacts of Ar at 25 to 75 eV on 13 surfaces, against cells of about 800 to 1,500 atoms, which for the amorphous ones were wider but no deeper. The projectile's fate was the same in 97%, and the energy that it kept differed by a mean 0.4% of the impact's. Where either cell lost an atom off its top, both lost as many in about 70%. The counts of broken bonds differed by 28% of their mean. This sort of impact hasn't been checked against measurements.", "depths": "Depths count down from the host's top, which is the highest atom of its own elements in the slab at rest, outside any loose molecule, and are negative above that. Bonds are judged by distance.", "first_atoms_near_the_line_of_flight_in_r²SCAN": [{"atom": "O", "depth_Å": -1.12, "off_the_line_by_Å": 1.77, "bonded_to": "3 Mo", "its_shortest_bond_Å": 2.03, "Bader_charge_e": -1.08}, {"atom": "O", "depth_Å": -1.12, "off_the_line_by_Å": 1.78, "bonded_to": "3 Mo", "its_shortest_bond_Å": 2.03, "Bader_charge_e": -1.08}, {"atom": "Mo", "depth_Å": 0.0, "off_the_line_by_Å": 0.1, "bonded_to": "10 Mo and 2 O", "its_shortest_bond_Å": 2.04, "Bader_charge_e": 0.61}, {"atom": "Mo", "depth_Å": 2.27, "off_the_line_by_Å": 1.51, "bonded_to": "14 Mo", "its_shortest_bond_Å": 2.69, "Bader_charge_e": 0.04}], "outcome_in_r²SCAN": "The Xe is reflected, and keeps 1.41 eV (5.6% of its energy). Nothing else leaves within 678 fs. Once relaxed, atoms of the slab that have moved by over 1 Å: 1 O (it began 1.1 Å above the host's top). The furthest move is 2.53 Å. Bonds between its remaining atoms that are broken: 2 Mo–O. New ones: 2 Mo–O (2.05 to 2.06 Å).", "the_trajectory_in_r²SCAN": {"fs": 678, "steps": 233, "the_projectile's_greatest_depth_Å": -1.49, "its_closest_approaches_Å": {"Mo": 1.93, "O": 2.31}, "what_came_clear": [{"what": "Xe", "through": "the top", "clear_after_fs": 465, "kinetic_energy_far_away_eV": 1.41, "degrees_from_the_normal": 24, "turned_by_degrees": 156, "cost_of_the_rest_of_its_way_when_taken_out_eV": 0.03}], "greatest_kinetic_energy_of_one_of_the_slab's_atoms_eV": {"Mo": {"in_the_trajectory": 12.78, "from_a_head-on_collision_of_two_free_atoms": 24.4}, "O": {"in_the_trajectory": 1.0, "from_a_head-on_collision_of_two_free_atoms": 9.68}}, "where_the_energy_is_at_the_end_eV": {"the_motion_of_all_that_left": 1.41, "the_motion_of_all_that_stayed": 5.04, "potential_energy": 5.87, "taken_up_by_friction": 12.61, "lost_by_the_total's_error": 0.07}, "some_steps": {"columns": ["fs", "the projectile's depth, Å", "its kinetic energy, eV", "its nearest atom, Å", "the slab's kinetic energy, eV", "the potential energy, eV"], "rows": [[1.3, -4.59, 25.03, "O 3.90", 0.0, -0.05], [11.6, -3.97, 24.99, "O 3.36", 0.0, -0.01], [22.3, -3.32, 24.51, "O 2.84", 0.01, 0.45], [33.3, -2.67, 22.49, "O 2.45", 0.23, 2.24], [45.2, -2.03, 14.98, "Mo 2.07", 1.3, 8.66], [51.0, -1.8, 8.07, "Mo 1.93", 3.98, 13.0], [73.3, -1.51, 1.56, "Mo 2.68", 12.65, 10.75], [115.2, -1.58, 1.07, "Mo 2.59", 8.24, 15.52], [199.2, -2.43, 1.47, "O 2.94", 7.05, 14.43], [282.2, -3.55, 1.72, "O 3.45", 10.55, 8.2], [360.2, -4.69, 1.65, "Mo 3.84", 7.07, 9.85], [444.2, -5.84, 1.46, "Mo 4.59", 5.31, 10.13], [486.2, null, null, null, 5.95, 8.61], [654.2, null, null, null, 5.33, 6.02]]}}, "the_hardest_collision": {"about": "The step with the greatest force on the projectile, before anything had left. Its potential energy counts from the slab at rest and the projectile far away, and is a single point in each method on r²SCAN's structures. ", "fs": 51.0, "depth_Å": -1.8, "nearest_atom": "Mo", "distance_Å": 1.93, "r²SCAN_force_eV_per_Å": 37.5, "the_projectile's_kinetic_energy_eV": 8.07, "potential_energy_eV": {"r²SCAN": 13.0, "r²SCAN+rVV10": 12.65, "PBEsol": 11.88, "RPBE": 13.66}, "the_methods'_spread": "1.78 eV, which is 7% of the impact's energy"}, "afterwards": {"about": "The slab was relaxed in r²SCAN to forces of 0.06 eV/Å, which can leave a few tenths of an eV of strain. The lasting energy is that of this slab, and of each atom or group that was taken out, relaxed and at rest, over the untouched slab's and the free projectile's. The other methods' are single points on r²SCAN's structures. One k-point couples the damage to its periodic images, so each method's value includes +0.17 eV, by which a shifted 2×2 mesh changes r²SCAN's on the same structures.", "lasting_energy_eV (negative is downhill)": {"r²SCAN": 0.43, "r²SCAN+rVV10": 0.43, "PBEsol": 0.34, "RPBE": 0.36}, "methods_on_its_sign": "they agree", "starting_places_with_no_like_atom_within_1_Å": "1 O", "the_furthest_moves_of_over_1_Å": ["O from -1.53 0.91 1.12 to -4.07 0.91 1.15"]}, "starting_structure": {"about": "36 atoms at and beneath the first contact, relaxed in r²SCAN. All places are in Cartesian Å, with x and y from the aim, and z from the host's top. The line of flight crosses x = y = 0 at z = 0.00.", "cell": [[-9.076, 10.268, 0.0], [-6.353, -12.835, 0.0], [0.0, 0.0, 24.0]], "atoms": ["O -0.63 -1.66 1.12", "O -1.53 0.91 1.12", "O 3.91 0.91 1.12", "O 0.28 -4.22 1.12", "O -2.44 3.48 1.12", "O 3.00 3.48 1.12", "O 4.82 -1.66 1.12", "Mo -0.09 -0.03 0.00", "Mo -1.00 2.53 0.00", "Mo 0.81 -2.60 0.00", "Mo 4.44 2.53 0.00", "Mo 2.50 0.07 -0.08", "Mo -2.95 0.07 -0.08", "Mo 1.59 2.64 -0.08", "Mo -2.04 -2.50 -0.08", "Mo 3.40 -2.49 -0.08", "Mo -3.86 2.64 -0.08", "Mo -1.13 -5.06 -0.08", "Mo 0.68 5.21 -0.08", "Mo -1.04 -1.28 -2.22", "Mo -1.94 1.29 -2.22", "Mo 3.50 1.29 -2.22", "Mo -0.13 -3.84 -2.22", "Mo 4.41 -1.28 -2.22", "Mo 2.59 3.86 -2.22", "Mo -2.85 3.86 -2.22", "Mo 0.76 1.30 -2.27", "Mo 1.67 -1.27 -2.27", "Mo -0.14 3.87 -2.27", "Mo -3.77 -1.26 -2.27", "Mo 2.58 -3.83 -2.27", "Mo -2.87 -3.83 -2.27", "Mo 2.61 -0.01 -4.49", "Mo -0.13 0.01 -4.49", "Mo 0.78 -2.56 -4.49", "Mo -1.03 2.58 -4.49"]}, "run_times": ["r²SCAN relaxation in VASP (143 atoms): 10,318 s on 32 vCPUs (AMD EPYC).", "single points of a free atom or molecule in VASP, in several spin states (r²SCAN) (1 atoms): 139 s on 16 vCPUs (AMD EPYC).", "a leg of a r²SCAN trajectory in VASP, 7 runs (144 atoms): 5,799 to 16,676 s each on 32 vCPUs (AMD EPYC, Intel Xeon).", "single points in VASP (r²SCAN, r²SCAN+rVV10, PBEsol, RPBE), 3 runs (143 to 144 atoms): 1,731 to 3,061 s each on 32 vCPUs (AMD EPYC, Intel Xeon).", "single points of a free atom or molecule in VASP, in several spin states (r²SCAN, r²SCAN+rVV10, PBEsol, RPBE) (1 atoms): 111 s on 16 vCPUs (AMD EPYC).", "r²SCAN relaxation in VASP, after an impact (143 atoms): 5,002 s on 32 vCPUs (AMD EPYC).", "single point in VASP (r²SCAN), 2 runs (143 atoms): 4,027 to 4,682 s each on 32 vCPUs (AMD EPYC, Intel Xeon).", "r²SCAN single point in VASP, with Bader's charges by critic2 (143 atoms): 1,373 s on 32 vCPUs (Intel Xeon)."]}